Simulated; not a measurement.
{"formula": "TaWAl6", "space_group": "P4/mmm", "property": "Bader charges", "method": {"name": "r²SCAN, with Bader's analysis of an all-electron density by linearised augmented plane waves (LAPW), on the structure that was relaxed by PAW", "program": "The DFT code, after a first analysis in the DFT code", "known_error": "LAPW is used since a transition metal here has several Al neighbours, and the boundary between them is sensitive to the density near Al. We give no figure for LAPW's own error, and these values are for one functional, one volume and one k-mesh, and for its default basis."}, "notes": ["Sites are numbered by element in the order of the structure's list, and are given only where an element's atoms differ by 0.05 e or more.", "A Bader charge is not an oxidation state: in a salt it's usually smaller, and in an alloy it also counts how the atoms share the space.", "Our own script averages the atoms' charges, and gives any maximum of the density on a bond between two like atoms of a non-metal or metalloid to those atoms.", "Electrons between the atoms, as in an electride, count as an atom's unless the density has a maximum there.", "The values leave out spin–orbit coupling."], "values": {"mean_charges_e": {"Ta": -1.44, "W": -4.03, "Al": 0.91}, "charges_of_unlike_sites_e": {"Al1": 1.35, "Al2": 0.57, "Al3": 0.89}, "mean_basin_volumes_Å3": {"Ta": 24.6, "W": 34.7, "Al": 10.5}}, "structure": {"cell": {"a": 3.822, "c": 8.36}, "sites": [["Ta", "1a", 0, 0, 0], ["W", "1d", 0.5, 0.5, 0.5], ["Al", "1b", 0, 0, 0.5], ["Al", "1c", 0.5, 0.5, 0], ["Al", "4i", 0, 0.5, 0.2534]], "relaxed_in": "r²SCAN", "starting_structure": "a guess, made by putting other elements into another crystal's structure, and relaxing or resizing it with learned potentials"}, "ground_state": {"method": "r²SCAN", "program": "dft", "energy_above_hull_meV_per_atom": 32, "magnetic_order": "none"}, "notes_on_the_results": {"notes": ["No other run in this record confirms LAPW's figures."]}, "run_times": {"this_property": ["r²SCAN single point with Bader charges (8 atoms, 726 k-points): 48 s on 4 vCPUs (AMD EPYC).", "r²SCAN all-electron LAPW single point with Bader charges (8 atoms, 726 k-points): 32 s on 16 vCPUs (Intel Xeon).", "Together these used 12 vCPU-minutes."]}}